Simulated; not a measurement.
{"material": "I-42d CuBSe₂(110) on Fd-3m C(110)", "family": "junctions of semiconductors and insulators", "design": {"substrate": "C", "film": "CuBSe2", "fit": 1}, "method": "One abrupt interface between two stoichiometric slabs in vacuum, at 0 K, with the film strained to the substrate. Indices are on the axes of each space group's standard setting. Each crystal was relaxed beforehand in r²SCAN+rVV10 in VASP. The learned potential PET-MAD ranked its faces and endings, and with D3 chose the arrangement, and but for magnetic metals and some other magnets set the film's thinning and inner displacements and each slab's far face, which DFT holds as they are. r²SCAN+rVV10 in our DFT code (PAW, 480 eV, dipole correction) relaxed up to 6 Å on each side of the interface, and the same atoms of each slab alone, for up to three pairs of endings. The values are those of the pair with the highest work of separation less the cost of its two cuts, which is the potential's less what the bare slabs gain in DFT. A bare slab of diamond, Si, Ge or SiC is then run again, as a single point, from alternating spins on its atoms that lack a fourth neighbour. If that lowers it by over 0.02 J/m², the joined cell is run from the same start. A cell that spin lowers by over 0.005 J/m², and leaves with a force of over 0.3 eV/Å, is relaxed again with it, and each cell's lowest state counts. That is done for the first pair of endings, and for any other that trails it by less than the first's bare slabs gain plus 0.15 J/m², and their ranking then counts each joined cell's gain too. Band edges are those of the unstrained bulk crystals in HSE06, plus any spin–orbit shift, lined up by the atoms' potentials in each slab's middle, and followed to the interface along any field there. The spin–orbit shifts of CuBSe₂ are from r²SCAN in VASP.", "check_against_measurements": {"summary": "The valence offsets were compared with published measurements on 103 pairs, whatever face was measured, and the conduction offsets on 40, many of them derived from measured gaps. They were 0.91 and 0.93 eV off (root mean square). Half of the valence offsets were within 0.38 eV, but 19 missed by over 1 eV, and the worst by 3.9 eV. Sorted afterwards, those with a face that is said to be made neutral by a partly filled plane, or with a warning of a field, did no better than predicting no change, and those with a gap of over 6 eV were about 1.2 eV off. The work and the dipole are unchecked. About a fifth of the library was added after this comparison: most of its magnets, ordered alloys and semimetals, every crystal of over 24 atoms, and those with Pr, Nd or a noble gas.", "properties": {"valence offset": {"bar": "missed, with a mean error in a change of 0.92 eV, against a bar of 0.35 and 1.76 for predicting no change", "least_change_taken_as_resolved": "0.95 eV"}, "conduction offset": {"bar": "missed, with a mean error in a change of 0.70 eV, against a bar of 0.35 and 1.42 for predicting no change", "least_change_taken_as_resolved": "0.95 eV"}}}, "known_limit": "Our DFT code often warns that a k-mesh, which is shifted off Γ, lacks the crystal's symmetry. For 107 bulk crystals with that warning, the HSE06 gaps were within 0.1 eV of VASP's. Its effect on the slabs is untested.", "warnings": ["Nothing tests how far the two crystals would react in time, or whether this interface could be grown. Other faces, endings or oxygen contents can give very different values."], "caution": "Some of these results are doubtful; see the notes after them.", "substrate": {"formula": "C", "space_group": "Fd-3m", "lattice_lengths_A": [3.559, 3.559, 3.559], "face": "(110)", "cells_in_the_ending": 1, "outer_planes_before_relaxing": "C₂, C₂ at 1.3 Å, C₂ at 2.5 Å", "hse06_gap_eV": 5.3, "r2scan_rvv10_gap_without_spin_orbit_coupling_eV": 4.34, "spin_orbit_coupling_included": false, "bare_ionisation_energy_eV": 6.66, "bare_electron_affinity_eV": 1.35}, "film": {"formula": "CuBSe2", "space_group": "I-42d", "lattice_lengths_A": [5.273, 5.273, 9.643], "face": "(110)", "cells_in_the_ending": 1, "outer_planes_before_relaxing": "CuBSe, Se at 0.3 Å, CuBSe at 2.0 Å, Se at 2.2 Å", "on_the_relaxed_bare_face": "each element's outermost atom lies at a depth of 0.0 Å for Se, 1.0 Å for Cu and 1.2 Å for B", "note": "The lattice lengths are the unstrained crystal's, and the bare levels the strained film's.", "hse06_gap_eV": 2.34, "r2scan_rvv10_gap_without_spin_orbit_coupling_eV": 1.66, "spin_orbit_coupling_included": true, "bare_ionisation_energy_eV": 5.45, "bare_electron_affinity_eV": 3.1}, "fit": "1 cell of CuBSe₂(110) on 4 of C(110), with [1-1-1] along [1-1-1], in 35.8 Å² and 136 atoms; the film is strained by +4.4% and −4.6% in the plane and −0.5% along its normal", "values": {"valence_offset_eV": 0.49, "conduction_offset_eV": -2.47, "work_of_separation_J_per_m2": 1.17, "shortest_distance_across_A": 1.64, "interface_dipole_eV": -0.71, "alignment": "straddling (type I), with the lower conduction edge in CuBSe₂ and the higher valence edge in CuBSe₂"}, "standard_errors": {}, "definitions": {"valence_offset_eV": "The film's valence edge less the substrate's.", "conduction_offset_eV": "The film's conduction edge less the substrate's.", "work_of_separation_J_per_m2": "The energy to part the interface into two relaxed slabs, with the film still strained.", "shortest_distance_across_A": "The shortest distance between an atom of the substrate and one of the film.", "interface_dipole_eV": "How far joining raises the film's levels against the substrate's, from where a common vacuum level puts them."}, "search": ["the learned potential PET-MAD, with D3's dispersion, relaxed 32 placings, and has a work of separation of 1.52 J/m² for this one", "C ends, before relaxing and in one cell of its face, in C₂, C₂ at 1.3 Å, C₂ at 2.5 Å", "CuBSe₂ ends, before relaxing and in one cell of its face, in CuBSe, Se at 0.3 Å, CuBSe at 2.0 Å, Se at 2.2 Å", "the far face of C, away from the interface, is capped with hydrogen, which the count of atoms includes"], "other_endings": [], "bonding": "shortest distance across 1.64 Å (B–C, the film's atom first); contacts within 1.17 times their covalent radii and 0.7 Å of both atoms' shortest: B–C 2.8 per nm² at 1.64 Å, Se–C 5.6 per nm² at 2.00–2.13 Å, Cu–C 11.2 per nm² at 2.05–2.30 Å", "structure": {"cell_A": [[5.033, 3.559, 0.0], [-5.033, 3.559, 0.0], [0.0, 0.0, 46.08]], "symbols": "C C C C C C C C C C C C C C C C C C C C C C H H C C C C C C C C C C C C C C C C C C C C C C H H C C C C C C C C C C C C C C C C C C C C C C H H C C C C C C C C C C C C C C C C C C C C C C H H Se Cu B Se Se Cu B Se Se Cu B Se Se Cu B Se Se Cu B Se Se Cu B Se Se Cu B Se Se Cu B Se Se Cu B Se Se Cu B Se", "substrate_atoms": 96, "positions_from_the_learned_potential_A": [[-1.26, 6.21, 7.81], [2.52, 1.8, 7.81], [-2.52, 4.44, 9.04], [-1.26, 3.56, 9.04], [-1.26, 6.23, 10.29], [-2.52, 5.34, 10.29], [-2.52, 4.45, 11.55], [-1.26, 3.56, 11.55], [3.77, 2.67, 12.8], [2.52, 1.78, 12.8], [-2.52, 4.45, 14.06], [-1.26, 3.56, 14.06], [3.77, 2.67, 15.32], [2.52, 1.78, 15.32], [-2.52, 4.45, 16.58], [-1.26, 3.56, 16.58], [3.78, 2.67, 17.83], [2.52, 1.78, 17.83], [-2.51, 4.4, 19.11], [-1.26, 3.56, 19.12], [3.71, 2.65, 20.29], [2.5, 1.89, 20.17], [3.77, 3.25, 6.9], [-2.52, 4.76, 6.9], [1.26, 2.65, 7.81], [-0.0, 1.8, 7.81], [-0.0, 0.89, 9.04], [-3.78, 3.56, 9.04], [1.26, 2.67, 10.29], [0.0, 1.78, 10.29], [0.0, 0.89, 11.55], [-3.77, 3.56, 11.55], [1.26, 2.67, 12.8], [0.0, 1.78, 12.8], [-0.0, 0.89, 14.06], [-3.77, 3.56, 14.06], [1.26, 2.67, 15.32], [0.0, 1.78, 15.32], [0.0, 0.89, 16.58], [-3.77, 3.56, 16.58], [1.25, 2.67, 17.82], [0.0, 1.78, 17.84], [0.01, 0.87, 19.12], [-3.76, 3.56, 19.13], [1.29, 2.63, 20.22], [0.0, 1.86, 20.32], [1.26, 3.25, 6.9], [-0.0, 1.2, 6.9], [1.26, 6.21, 7.81], [-0.0, 5.36, 7.81], [-0.0, 4.44, 9.04], [1.26, 3.56, 9.04], [1.26, 6.23, 10.29], [0.0, 5.34, 10.29], [0.0, 4.45, 11.55], [1.26, 3.56, 11.55], [-3.77, 2.67, 12.8], [0.0, 5.34, 12.8], [-0.0, 4.45, 14.06], [1.26, 3.56, 14.06], [-3.77, 2.67, 15.32], [0.0, 5.34, 15.32], [0.0, 4.45, 16.58], [1.26, 3.56, 16.58], [1.26, 6.23, 17.85], [-0.01, 5.34, 17.84], [-0.01, 4.44, 19.1], [1.25, 3.59, 19.07], [1.29, 6.2, 20.39], [-0.03, 5.4, 20.31], [-3.78, 3.25, 6.9], [-0.0, 4.76, 6.9], [-1.26, 2.65, 7.81], [-2.52, 1.8, 7.81], [2.52, 4.44, 9.04], [3.77, 3.56, 9.04], [-1.26, 2.67, 10.29], [2.52, 5.34, 10.29], [2.52, 4.45, 11.55], [3.77, 3.56, 11.55], [-1.26, 2.67, 12.8], [-2.52, 1.78, 12.8], [2.52, 4.45, 14.06], [3.77, 3.56, 14.06], [-1.26, 2.67, 15.32], [-2.52, 1.78, 15.32], [2.52, 4.45, 16.58], [3.77, 3.56, 16.58], [-1.26, 2.67, 17.83], [-2.52, 1.78, 17.83], [2.52, 4.44, 19.07], [3.77, 3.58, 19.09], [-1.27, 2.57, 20.26], [-2.48, 1.78, 20.3], [-1.26, 3.25, 6.9], [2.52, 4.76, 6.9], [2.8, 3.22, 39.18], [-1.46, 4.87, 38.19], [3.46, 4.67, 38.1], [-2.59, 2.85, 38.47], [0.12, 1.27, 36.97], [1.74, 3.18, 37.05], [-3.72, 3.14, 36.77], [0.17, 4.98, 36.56], [-2.42, 3.25, 35.09], [-1.07, 1.34, 34.92], [-1.12, 4.85, 34.92], [2.66, 2.95, 34.79], [0.13, 4.73, 33.25], [-3.59, 3.09, 33.08], [1.4, 3.09, 33.08], [0.13, 1.46, 32.9], [2.65, 3.24, 31.39], [-1.07, 4.87, 31.22], [-1.12, 1.31, 31.22], [-2.39, 2.95, 31.05], [0.13, 1.17, 29.54], [1.44, 3.09, 29.37], [-3.64, 3.09, 29.37], [0.13, 5.02, 29.19], [-2.39, 3.24, 27.69], [-1.07, 1.31, 27.51], [-1.12, 4.87, 27.51], [2.64, 2.95, 27.34], [0.18, 4.76, 25.88], [-3.52, 3.13, 25.59], [1.36, 3.08, 25.67], [0.1, 1.46, 25.48], [2.66, 3.21, 23.99], [-1.19, 4.82, 24.04], [-1.2, 1.31, 23.8], [-2.4, 2.94, 23.52], [0.25, 1.15, 22.31], [2.36, 3.67, 21.63], [-3.86, 2.94, 22.0], [0.21, 4.68, 22.14]], "relaxed_positions_A": [[-1.26, 6.21, 7.81], [2.52, 1.8, 7.81], [-2.52, 4.44, 9.04], [-1.26, 3.56, 9.04], [-1.26, 6.23, 10.29], [-2.52, 5.34, 10.29], [-2.52, 4.45, 11.55], [-1.26, 3.56, 11.55], [3.77, 2.67, 12.8], [2.52, 1.78, 12.8], [-2.52, 4.45, 14.06], [-1.26, 3.56, 14.06], [3.77, 2.67, 15.32], [2.52, 1.78, 15.32], [-2.52, 4.45, 16.58], [-1.26, 3.56, 16.58], [3.78, 2.67, 17.83], [2.52, 1.78, 17.84], [-2.52, 4.4, 19.13], [-1.26, 3.55, 19.11], [3.72, 2.65, 20.27], [2.51, 1.88, 20.23], [3.77, 3.25, 6.9], [-2.52, 4.76, 6.9], [1.26, 2.65, 7.81], [-0.0, 1.8, 7.81], [-0.0, 0.89, 9.04], [-3.78, 3.56, 9.04], [1.26, 2.67, 10.29], [0.0, 1.78, 10.29], [0.0, 0.89, 11.55], [-3.77, 3.56, 11.55], [1.26, 2.67, 12.8], [0.0, 1.78, 12.8], [0.0, 0.89, 14.06], [-3.77, 3.56, 14.06], [1.26, 2.67, 15.32], [0.0, 1.78, 15.32], [0.0, 0.89, 16.58], [-3.77, 3.56, 16.58], [1.26, 2.67, 17.83], [0.01, 1.78, 17.84], [0.01, 0.87, 19.13], [-3.77, 3.55, 19.15], [1.29, 2.63, 20.21], [0.02, 1.86, 20.34], [1.26, 3.25, 6.9], [-0.0, 1.2, 6.9], [1.26, 6.21, 7.81], [-0.0, 5.36, 7.81], [-0.0, 4.44, 9.04], [1.26, 3.56, 9.04], [1.26, 6.23, 10.29], [0.0, 5.34, 10.29], [0.0, 4.45, 11.55], [1.26, 3.56, 11.55], [-3.77, 2.67, 12.8], [0.0, 5.34, 12.8], [0.0, 4.45, 14.06], [1.26, 3.56, 14.06], [-3.77, 2.67, 15.32], [0.0, 5.34, 15.32], [0.0, 4.45, 16.58], [1.26, 3.56, 16.58], [1.25, 6.23, 17.85], [-0.01, 5.34, 17.84], [-0.01, 4.44, 19.11], [1.25, 3.6, 19.07], [1.28, 6.18, 20.4], [-0.04, 5.39, 20.31], [-3.78, 3.25, 6.9], [-0.0, 4.76, 6.9], [-1.26, 2.65, 7.81], [-2.52, 1.8, 7.81], [2.52, 4.44, 9.04], [3.77, 3.56, 9.04], [-1.26, 2.67, 10.29], [2.52, 5.34, 10.29], [2.52, 4.45, 11.55], [3.77, 3.56, 11.55], [-1.26, 2.67, 12.8], [-2.52, 1.78, 12.8], [2.52, 4.45, 14.06], [3.77, 3.56, 14.06], [-1.26, 2.67, 15.32], [-2.52, 1.78, 15.32], [2.52, 4.45, 16.58], [3.77, 3.56, 16.58], [-1.26, 2.66, 17.83], [-2.52, 1.79, 17.83], [2.52, 4.46, 19.07], [3.77, 3.58, 19.09], [-1.27, 2.57, 20.27], [-2.5, 1.75, 20.34], [-1.26, 3.25, 6.9], [2.52, 4.76, 6.9], [2.74, 3.24, 39.22], [-1.51, 4.89, 38.23], [3.41, 4.69, 38.14], [-2.64, 2.87, 38.51], [0.07, 1.29, 37.01], [1.69, 3.2, 37.09], [-3.78, 3.16, 36.81], [0.11, 5.0, 36.6], [-2.47, 3.27, 35.12], [-1.13, 1.36, 34.96], [-1.17, 4.87, 34.96], [2.61, 2.97, 34.83], [0.07, 4.75, 33.29], [-3.64, 3.11, 33.12], [1.34, 3.11, 33.12], [0.08, 1.48, 32.94], [2.59, 3.26, 31.43], [-1.13, 4.89, 31.26], [-1.18, 1.33, 31.26], [-2.44, 2.97, 31.09], [0.07, 1.19, 29.58], [1.39, 3.11, 29.41], [-3.69, 3.11, 29.41], [0.08, 5.04, 29.23], [-2.44, 3.26, 27.72], [-1.13, 1.33, 27.55], [-1.18, 4.89, 27.55], [2.59, 2.97, 27.38], [0.1, 4.76, 25.9], [-3.61, 3.14, 25.67], [1.32, 3.11, 25.71], [0.06, 1.48, 25.52], [2.6, 3.22, 24.03], [-1.24, 4.83, 24.02], [-1.25, 1.32, 23.84], [-2.47, 2.93, 23.6], [0.24, 1.16, 22.33], [2.42, 3.7, 21.62], [-3.88, 2.92, 22.01], [0.16, 4.68, 22.17]], "largest_force_eV_per_A": 0.084}, "spins_of_the_dangling_bonds": ["from a start with alternating spins, and in our DFT code's spheres, the 8 atoms with dangling bonds on C's joining face keep 0.26 µB, of both signs, when it's bare, and 0.00 to 0.29 µB, of both signs, in the joined cell", "spin on the dangling bonds of its joining face lowers C's bare slab by 0.31 J/m², once it's relaxed again", "starting the dangling bonds with spin lowers the joined cell by 0.09 J/m², once it's relaxed again"], "notes_on_the_results": {"warnings": ["Alone, the slab of C has states deep in its gap, as a face that isn't fully reconstructed does. Its bare levels, the dipole and the work may therefore be far from a real surface's, and so may the line-up where the crystals hardly bond.", "The joined cell has rearranged, moving an atom of Cu in CuBSe₂ by 1.2 Å, and another search could end elsewhere.", "The dangling bonds' spins were started only in the collinear ways that the method names, on structures that were found without them. r²SCAN often favours magnetism too much, and the real face may have none."]}, "run_times": ["structure search with the learned potential PET-MAD and D3 (136 atoms): 485 s on 16 vCPUs (AMD EPYC).", "r²SCAN+rVV10 potentials and edges of a bulk crystal in our DFT code, 2 runs (2 to 8 atoms): 7 to 9 s each on 16 vCPUs (AMD EPYC).", "HSE06 band edges of a bulk crystal in our DFT code, 2 runs (2 to 8 atoms): 4 to 15 s each on 16 vCPUs (AMD EPYC).", "r²SCAN+rVV10 relaxation of a slab in our DFT code, 3 runs (40 to 136 atoms): 147 to 1,131 s each on 16 vCPUs (AMD EPYC, Intel Xeon).", "r²SCAN+rVV10 single point of a slab in our DFT code, 3 runs (40 to 136 atoms): 38 to 201 s each on 16 vCPUs (Intel Xeon).", "r²SCAN+rVV10 single point of a slab, from further starts of its spins, in our DFT code, 4 runs (96 to 136 atoms): 64 to 271 s each on 16 vCPUs (AMD EPYC, Intel Xeon).", "r²SCAN+rVV10 relaxation of a slab, from further starts of its spins, in our DFT code, 3 runs (96 to 136 atoms): 500 to 3,453 s each on 16 vCPUs (AMD EPYC, Intel Xeon).", "HSE06 band edges of C, at listed points and over the zone, in our DFT code (2 atoms): 6 s on 16 vCPUs (AMD EPYC).", "HSE06 band edges of CuBSe₂, at listed points and over the zone, in our DFT code (8 atoms): 20 s on 16 vCPUs (Intel Xeon)."]}